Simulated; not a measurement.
{"formula": "GaIrCl6", "space_group": "C2", "property": "effective masses", "method": {"name": "r²SCAN+rVV10 without spin–orbit coupling or phonons, as the bare bands' conductivity masses, averaged over each edge's carriers at 300 K", "program": "The DFT code and BoltzTraP2 26.3.1"}, "notes": ["The layers lie in the ab plane.", "A carrier's mass is the harmonic mean over directions.", "The distance to the next band is the least at one k-point, among the states within 0.1 eV of the edge.", "Spin–orbit coupling on its heavy atoms can change the masses markedly.", "Coordinates of k are in the reciprocal axes of the conventional cell.", "The remaining notes are on the crystal's structure and ground state.", "In our tests on compounds of Rh, Ir, Pd, Pt or Au with oxygen or a halogen, the gap in r²SCAN+rVV10 was typically 30 to 50% narrower than HSE06's, which may itself be too wide."], "caution": "Some of these results are doubtful; see the notes after them.", "values": {"electron_mass_mₑ": 3.4, "electron_masses_by_direction_mₑ": {"at 4° from [101]": 1.6, "along b": 4.7, "at 4° from [10−1]": 24}, "electron_mass_within_layers_mₑ": 4.8, "electron_density_of_states_mass_mₑ": 11, "effective_density_of_conduction_states_at_300_K_per_cm3": 8.6e+20, "conduction_bottom_at": "zone-boundary point k = (0.5, 0.5, 0)", "distance_to_the_next_conduction_band_eV": 0.07, "hole_mass_mₑ": 2.4, "hole_masses_by_direction_mₑ": {"at 11° from a": 1.9, "at 11° from the normal to the ab plane": 2.8, "along b": 2.9}, "hole_mass_within_layers_mₑ": 2.3, "hole_density_of_states_mass_mₑ": 3.4, "effective_density_of_valence_states_at_300_K_per_cm3": 1.6e+20, "valence_top_at": "zone-boundary point k = (0, 1, 0)", "distance_to_the_next_valence_band_eV": 0.15}, "structure": {"cell": {"a": 6.027, "b": 10.428, "c": 6.04, "beta": 108.7}, "sites": [["Ga", "2a", 0, 0, 0], ["Ir", "2a", 0, 0.3333, 0], ["Cl", "4c", 0.2211, 0.1689, 0.2328], ["Cl", "4c", 0.2464, 0.4897, 0.2308], ["Cl", "4c", 0.2467, 0.3416, 0.7695]], "relaxed_in": "r²SCAN+rVV10", "starting_structure": "a guess, made by putting other elements into another crystal's structure, and relaxing or resizing it with learned potentials"}, "ground_state": {"method": "r²SCAN+rVV10", "program": "dft", "energy_above_hull_meV_per_atom": 0, "magnetic_order": "none"}, "notes_on_the_results": {"notes": ["HSE06 puts the conduction bottom at zone-boundary point k = (0, 1, 0.5), so the electrons' masses may differ from these."], "on_the_method": {"known_error": "We have no test on bands as narrow as its electrons', whose masses depend strongly on the functional, and whose real carriers often hop as small polarons."}}, "run_times": {"this_property": ["r²SCAN+rVV10 single point with band energies, 2 runs (8 atoms, 60 k-points): 13 s (bands at 86 k-points) and 15 s (bands at 1 k-point) on 4 vCPUs.", "r²SCAN+rVV10 single point with band energies, 4 runs (8 atoms, 60 k-points): from 11 s (bands at 267 k-points) to 26 s (bands at 320 k-points) on 16 vCPUs, summing to 81 s.", "BoltzTraP2, band interpolation and Boltzmann transport (8 atoms, 5 bands, 611 irreducible k-points): 8 s on 4 vCPUs (AMD EPYC).", "Together these used 24 vCPU-minutes."]}}